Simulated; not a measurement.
{"material": "Pnma Sb₂Se₃(100) on F-43m BP(110)", "family": "junctions of semiconductors and insulators", "design": {"substrate": "BP", "film": "Sb2Se3", "fit": 1}, "method": "One abrupt interface between two stoichiometric slabs in vacuum, at 0 K, with the film strained to the substrate. Indices are on the axes of each space group's standard setting. Each crystal was relaxed beforehand in r²SCAN+rVV10 in VASP. The learned potential PET-MAD ranked its faces and endings, and with D3 chose the arrangement, and but for magnetic metals and some other magnets set the film's thinning and inner displacements and each slab's far face, which DFT holds as they are. r²SCAN+rVV10 in our DFT code (PAW, 480 eV, dipole correction) relaxed up to 6 Å on each side of the interface, and the same atoms of each slab alone, for up to three pairs of endings. The values are those of the pair with the highest work of separation less the cost of its two cuts, which is the potential's less what the bare slabs gain in DFT. Band edges are those of the unstrained bulk crystals in HSE06, plus any spin–orbit shift from r²SCAN in VASP, lined up by the atoms' potentials in each slab's middle, and followed to the interface along any field there.", "check_against_measurements": {"summary": "The valence offsets were compared with published measurements on 103 pairs, whatever face was measured, and the conduction offsets on 40, many of them derived from measured gaps. They were 0.91 and 0.93 eV off (root mean square). Half of the valence offsets were within 0.38 eV, but 19 missed by over 1 eV, and the worst by 3.9 eV. Sorted afterwards, those with a face that is said to be made neutral by a partly filled plane, or with a warning of a field, did no better than predicting no change, and those with a gap of over 6 eV were about 1.2 eV off. The work and the dipole are unchecked. About a fifth of the library was added after this comparison: most of its magnets, ordered alloys and semimetals, every crystal of over 24 atoms, and those with Pr, Nd or a noble gas.", "properties": {"valence offset": {"bar": "missed, with a mean error in a change of 0.92 eV, against a bar of 0.35 and 1.76 for predicting no change", "least_change_taken_as_resolved": "0.95 eV"}, "conduction offset": {"bar": "missed, with a mean error in a change of 0.70 eV, against a bar of 0.35 and 1.42 for predicting no change", "least_change_taken_as_resolved": "0.95 eV"}}}, "known_limit": "Our DFT code often warns that a k-mesh, which is shifted off Γ, lacks the crystal's symmetry. For 107 bulk crystals with that warning, the HSE06 gaps were within 0.1 eV of VASP's. Its effect on the slabs is untested.", "warnings": ["Nothing tests how far the two crystals would react in time, or whether this interface could be grown. Other faces, endings or oxygen contents can give very different values."], "caution": "Some of these results are doubtful; see the notes after them.", "substrate": {"formula": "BP", "space_group": "F-43m", "lattice_lengths_A": [4.527, 4.527, 4.527], "face": "(110)", "cells_in_the_ending": 1, "outer_planes_before_relaxing": "BP, BP at 1.6 Å", "on_the_relaxed_bare_face": "each element's outermost atom lies at a depth of 0.0 Å for P and 0.5 Å for B", "hse06_gap_eV": 1.95, "r2scan_rvv10_gap_without_spin_orbit_coupling_eV": 1.38, "spin_orbit_coupling_included": false, "bare_ionisation_energy_eV": 6.09, "bare_electron_affinity_eV": 4.14}, "film": {"formula": "Sb2Se3", "space_group": "Pnma", "lattice_lengths_A": [11.993, 3.991, 11.636], "face": "(100)", "cells_in_the_ending": 1, "outer_planes_before_relaxing": "Se, SbSe at 0.9 Å, SbSe at 2.0 Å, SbSe at 3.0 Å", "on_the_relaxed_bare_face": "each element's outermost atom lies at a depth of 0.0 Å for Se and 1.0 Å for Sb", "note": "The lattice lengths are the unstrained crystal's, and the bare levels the strained film's.", "hse06_gap_eV": 1.34, "r2scan_rvv10_gap_without_spin_orbit_coupling_eV": 1.12, "spin_orbit_coupling_included": true, "bare_ionisation_energy_eV": 5.48, "bare_electron_affinity_eV": 4.14}, "fit": "2 cells of Sb₂Se₃(100) on 6 of BP(110), with [010] along [1-1-1], in 86.9 Å² and 248 atoms; the film is strained by −1.8% and −4.7% in the plane and +4.1% along its normal", "values": {"valence_offset_eV": 0.16, "conduction_offset_eV": -0.45, "work_of_separation_J_per_m2": 0.56, "shortest_distance_across_A": 2.06, "interface_dipole_eV": -0.44, "alignment": "straddling (type I), with the lower conduction edge in Sb₂Se₃ and the higher valence edge in Sb₂Se₃"}, "standard_errors": {}, "definitions": {"valence_offset_eV": "The film's valence edge less the substrate's.", "conduction_offset_eV": "The film's conduction edge less the substrate's.", "work_of_separation_J_per_m2": "The energy to part the interface into two relaxed slabs, with the film still strained.", "shortest_distance_across_A": "The shortest distance between an atom of the substrate and one of the film.", "interface_dipole_eV": "How far joining raises the film's levels against the substrate's, from where a common vacuum level puts them."}, "search": ["the learned potential PET-MAD, with D3's dispersion, relaxed 32 placings, and has a work of separation of 0.55 J/m² for this one", "BP ends, before relaxing and in one cell of its face, in BP, BP at 1.6 Å", "Sb₂Se₃ ends, before relaxing and in one cell of its face, in Se, SbSe at 0.9 Å, SbSe at 2.0 Å, SbSe at 3.0 Å"], "other_endings": [], "bonding": "shortest distance across 2.06 Å (Se–B, the film's atom first); contacts within 1.17 times their covalent radii and 0.7 Å of both atoms' shortest: Se–B 2.3 per nm² at 2.06–2.23 Å, Sb–B 1.2 per nm² at 2.38 Å, Se–P 1.2 per nm² at 2.40 Å, Sb–P 1.2 per nm² at 2.67 Å", "structure": {"cell_A": [[6.402, 4.527, 0.0], [-6.402, 9.054, 0.0], [0.0, 0.0, 60.48]], "symbols": "B P B P B P B P B P B P B P B P B P B P B P B P B P B P B P B P B P B P B P B P B P B P B P B P B P B P B P B P B P B P B P B P B P B P B P B P B P B P B P B P B P B P B P B P B P B P B P B P B P B P B P B P B P B P B P B P B P B P B P B P B P B P B P B P B P B P B P B P B P B P B P B P B P B P B P B P B P B P B P B P B P B P B P B P Se Sb Se Se Sb Sb Se Se Sb Se Se Sb Se Se Sb Sb Se Se Sb Se Se Sb Se Se Sb Sb Se Se Sb Se Se Sb Se Se Sb Sb Se Se Sb Se Se Sb Se Se Sb Sb Se Se Sb Se Se Sb Se Se Sb Sb Se Se Sb Se Se Sb Se Se Sb Sb Se Se Sb Se Se Sb Se Se Sb Sb Se Se Sb Se", "substrate_atoms": 168, "positions_from_the_learned_potential_A": [[-1.6, 6.56, 7.03], [-3.2, 5.61, 6.56], [-3.2, 4.53, 8.28], [-1.6, 7.95, 8.3], [-1.6, 6.79, 9.91], [-3.2, 5.66, 9.9], [-3.2, 4.53, 11.51], [-1.6, 7.92, 11.51], [-1.6, 6.79, 13.11], [-3.2, 5.66, 13.11], [-3.2, 4.53, 14.71], [-1.6, 7.92, 14.71], [-1.6, 6.79, 16.31], [-3.2, 5.66, 16.31], [-3.2, 4.53, 17.91], [-1.6, 7.92, 17.91], [-1.6, 6.79, 19.51], [-3.2, 5.66, 19.51], [-3.2, 4.53, 21.11], [-1.6, 7.92, 21.11], [-1.6, 6.79, 22.71], [-3.2, 5.66, 22.7], [3.2, 9.04, 24.3], [-1.6, 7.92, 24.3], [-1.59, 6.78, 25.9], [-3.22, 5.69, 25.9], [3.18, 8.87, 27.22], [-1.54, 7.88, 27.6], [-1.6, 11.08, 7.03], [-3.2, 10.14, 6.56], [-3.2, 9.06, 8.28], [4.8, 3.43, 8.3], [-1.6, 11.32, 9.91], [-3.2, 10.18, 9.9], [-3.2, 9.05, 11.51], [-1.6, 12.45, 11.51], [-1.6, 11.32, 13.11], [-3.2, 10.19, 13.11], [-3.2, 9.05, 14.71], [4.8, 3.4, 14.71], [-1.6, 11.32, 16.31], [-3.2, 10.19, 16.31], [-3.2, 9.05, 17.91], [4.8, 3.4, 17.91], [-1.6, 11.32, 19.51], [-3.2, 10.19, 19.51], [-3.2, 9.05, 21.11], [4.8, 3.4, 21.11], [-1.6, 11.32, 22.72], [-3.2, 10.19, 22.71], [-3.19, 9.07, 24.31], [4.8, 3.4, 24.32], [-1.58, 11.39, 25.96], [-3.17, 10.24, 25.94], [-3.17, 8.82, 27.22], [-1.5, 12.44, 27.65], [1.6, 2.03, 7.03], [0.0, 1.09, 6.56], [0.0, 0.0, 8.28], [1.6, 3.43, 8.3], [1.6, 2.26, 9.91], [0.0, 1.13, 9.9], [0.0, 0.0, 11.51], [1.6, 3.4, 11.51], [1.6, 2.26, 13.11], [-0.0, 1.13, 13.11], [0.0, 0.0, 14.71], [1.6, 3.4, 14.71], [1.6, 2.26, 16.31], [-0.0, 1.13, 16.31], [0.0, 0.0, 17.91], [1.6, 3.4, 17.91], [1.6, 2.26, 19.51], [-0.0, 1.13, 19.51], [0.0, 0.0, 21.11], [1.6, 3.4, 21.11], [1.6, 2.26, 22.7], [-0.0, 1.14, 22.7], [6.39, 4.53, 24.29], [1.6, 3.39, 24.3], [1.58, 2.24, 25.87], [-0.01, 1.12, 25.89], [-6.29, 9.09, 27.47], [1.49, 3.31, 27.47], [1.6, 6.56, 7.03], [0.0, 5.61, 6.56], [0.0, 4.53, 8.28], [1.6, 7.95, 8.3], [1.6, 6.79, 9.91], [0.0, 5.66, 9.9], [-0.0, 4.53, 11.51], [1.6, 7.92, 11.51], [1.6, 6.79, 13.11], [-0.0, 5.66, 13.11], [-0.0, 4.53, 14.71], [1.6, 7.92, 14.71], [1.6, 6.79, 16.31], [-0.0, 5.66, 16.31], [-0.0, 4.53, 17.91], [1.6, 7.92, 17.91], [1.6, 6.79, 19.51], [-0.0, 5.66, 19.51], [-0.0, 4.53, 21.11], [1.6, 7.92, 21.11], [1.6, 6.78, 22.7], [-0.01, 5.65, 22.71], [-0.01, 4.5, 24.3], [1.6, 7.92, 24.29], [1.6, 6.76, 25.87], [-0.0, 5.64, 25.88], [0.0, 4.57, 27.5], [1.54, 7.93, 27.5], [1.6, 11.08, 7.03], [0.0, 10.14, 6.56], [0.0, 9.06, 8.28], [-4.8, 7.95, 8.3], [1.6, 11.32, 9.91], [0.0, 10.18, 9.9], [-0.0, 9.05, 11.51], [-4.8, 7.92, 11.51], [1.6, 11.32, 13.11], [0.0, 10.19, 13.11], [-0.0, 9.05, 14.71], [-4.8, 7.92, 14.71], [-4.8, 6.79, 16.31], [0.0, 10.19, 16.31], [-0.0, 9.05, 17.91], [-4.8, 7.92, 17.91], [1.6, 11.32, 19.51], [0.0, 10.19, 19.51], [-0.0, 9.05, 21.11], [-4.8, 7.92, 21.11], [-4.8, 6.8, 22.71], [-0.0, 10.2, 22.7], [-0.0, 9.05, 24.29], [-4.8, 7.94, 24.3], [-4.8, 6.81, 25.89], [-0.01, 10.26, 25.87], [-0.03, 8.9, 27.12], [-4.76, 7.88, 27.53], [4.8, 6.56, 7.03], [3.2, 5.61, 6.56], [3.2, 4.53, 8.28], [-1.6, 3.43, 8.3], [4.8, 6.79, 9.91], [3.2, 5.66, 9.9], [3.2, 4.53, 11.51], [-1.6, 3.4, 11.51], [-1.6, 2.26, 13.11], [3.2, 5.66, 13.11], [3.2, 4.53, 14.71], [-1.6, 3.4, 14.71], [-1.6, 2.26, 16.31], [3.2, 5.66, 16.31], [3.2, 4.53, 17.91], [-1.6, 3.4, 17.91], [-1.6, 2.26, 19.51], [3.2, 5.66, 19.51], [3.2, 4.53, 21.11], [-1.6, 3.4, 21.11], [4.8, 6.79, 22.72], [3.2, 5.66, 22.72], [3.2, 4.53, 24.34], [-1.61, 3.37, 24.34], [4.79, 6.77, 25.99], [3.18, 5.61, 26.01], [3.21, 4.35, 27.62], [-1.62, 3.47, 27.63], [-0.62, 7.85, 53.92], [0.03, 10.32, 52.95], [2.75, 6.47, 53.02], [-2.73, 10.83, 51.67], [0.4, 6.4, 51.77], [4.05, 4.62, 50.73], [0.64, 9.46, 50.58], [1.6, 4.7, 49.59], [-2.06, 9.87, 49.36], [-1.5, 12.48, 48.49], [0.1, 6.82, 47.49], [2.72, 6.51, 46.67], [0.05, 10.28, 46.48], [2.22, 3.82, 45.46], [-0.77, 8.05, 45.24], [-1.32, 12.23, 44.49], [2.1, 7.4, 44.28], [-2.13, 9.98, 43.26], [1.6, 4.7, 43.07], [4.22, 4.4, 42.25], [-0.58, 7.79, 41.24], [-0.0, 10.36, 40.43], [2.67, 6.6, 40.24], [-2.71, 10.8, 39.21], [0.29, 6.56, 38.99], [4.04, 4.65, 38.25], [0.62, 9.49, 38.04], [1.65, 4.63, 37.02], [-2.08, 9.91, 36.83], [-1.5, 12.48, 36.01], [0.19, 6.74, 34.91], [2.9, 6.24, 34.07], [0.05, 10.29, 33.93], [2.24, 3.84, 33.0], [-0.66, 7.89, 32.76], [-1.15, 11.93, 32.18], [2.2, 7.47, 31.8], [-2.14, 10.04, 30.59], [0.41, 6.21, 29.2], [2.92, 5.1, 29.51], [-3.82, 5.58, 53.92], [-3.18, 8.05, 52.95], [-0.45, 4.21, 53.02], [-5.93, 8.56, 51.67], [-2.8, 4.13, 51.77], [0.85, 2.35, 50.73], [-2.56, 7.2, 50.58], [-1.6, 2.44, 49.59], [-5.27, 7.6, 49.36], [-4.7, 10.22, 48.49], [-3.1, 4.56, 47.49], [-0.48, 4.25, 46.67], [-3.15, 8.02, 46.48], [-0.98, 1.55, 45.46], [-3.97, 5.79, 45.24], [-4.52, 9.96, 44.49], [-1.1, 5.13, 44.28], [-5.33, 7.72, 43.26], [-1.6, 2.44, 43.07], [1.02, 2.14, 42.25], [-3.78, 5.53, 41.24], [-3.21, 8.1, 40.43], [-0.53, 4.34, 40.24], [-5.91, 8.54, 39.21], [-2.91, 4.3, 38.99], [0.84, 2.38, 38.25], [-2.58, 7.22, 38.04], [-1.55, 2.37, 37.02], [-5.28, 7.65, 36.83], [-4.7, 10.22, 36.01], [-3.04, 4.54, 35.02], [-0.22, 4.01, 34.01], [-3.08, 8.12, 33.94], [-0.94, 1.5, 32.87], [-3.76, 5.52, 32.79], [-4.26, 9.7, 32.14], [-1.08, 5.13, 31.74], [-5.4, 7.77, 30.68], [-1.72, 2.51, 30.29], [0.79, 1.55, 28.95]], "relaxed_positions_A": [[-1.6, 6.56, 7.03], [-3.2, 5.61, 6.56], [-3.2, 4.53, 8.28], [-1.6, 7.95, 8.3], [-1.6, 6.79, 9.91], [-3.2, 5.66, 9.9], [-3.2, 4.53, 11.51], [-1.6, 7.92, 11.51], [-1.6, 6.79, 13.11], [-3.2, 5.66, 13.11], [-3.2, 4.53, 14.71], [-1.6, 7.92, 14.71], [-1.6, 6.79, 16.31], [-3.2, 5.66, 16.31], [-3.2, 4.53, 17.91], [-1.6, 7.92, 17.91], [-1.6, 6.79, 19.51], [-3.2, 5.66, 19.51], [-3.2, 4.53, 21.11], [-1.6, 7.92, 21.11], [-1.6, 6.79, 22.71], [-3.2, 5.66, 22.71], [3.2, 9.03, 24.3], [-1.6, 7.92, 24.32], [-1.59, 6.76, 25.91], [-3.22, 5.68, 25.91], [3.2, 8.84, 27.24], [-1.57, 7.87, 27.6], [-1.6, 11.08, 7.03], [-3.2, 10.14, 6.56], [-3.2, 9.06, 8.28], [4.8, 3.43, 8.3], [-1.6, 11.32, 9.91], [-3.2, 10.18, 9.9], [-3.2, 9.05, 11.51], [-1.6, 12.45, 11.51], [-1.6, 11.32, 13.11], [-3.2, 10.19, 13.11], [-3.2, 9.05, 14.71], [4.8, 3.4, 14.71], [-1.6, 11.32, 16.31], [-3.2, 10.19, 16.31], [-3.2, 9.05, 17.91], [4.8, 3.4, 17.91], [-1.6, 11.32, 19.51], [-3.2, 10.19, 19.51], [-3.2, 9.05, 21.11], [4.8, 3.4, 21.11], [-1.6, 11.33, 22.72], [-3.2, 10.19, 22.71], [-3.19, 9.06, 24.32], [4.8, 3.4, 24.33], [-1.57, 11.4, 25.97], [-3.17, 10.25, 25.94], [-3.19, 8.81, 27.19], [-1.5, 12.42, 27.69], [1.6, 2.03, 7.03], [0.0, 1.09, 6.56], [0.0, 0.0, 8.28], [1.6, 3.43, 8.3], [1.6, 2.26, 9.91], [0.0, 1.13, 9.9], [0.0, 0.0, 11.51], [1.6, 3.4, 11.51], [1.6, 2.26, 13.11], [0.0, 1.13, 13.11], [0.0, 0.0, 14.71], [1.6, 3.4, 14.71], [1.6, 2.26, 16.31], [0.0, 1.13, 16.31], [0.0, 0.0, 17.91], [1.6, 3.4, 17.91], [1.6, 2.26, 19.51], [0.0, 1.13, 19.51], [0.0, 0.0, 21.11], [1.6, 3.4, 21.11], [1.6, 2.26, 22.7], [-0.0, 1.14, 22.71], [6.39, 4.53, 24.3], [1.6, 3.4, 24.3], [1.58, 2.25, 25.86], [-0.0, 1.12, 25.9], [-6.29, 9.1, 27.49], [1.5, 3.31, 27.46], [1.6, 6.56, 7.03], [0.0, 5.61, 6.56], [0.0, 4.53, 8.28], [1.6, 7.95, 8.3], [1.6, 6.79, 9.91], [0.0, 5.66, 9.9], [0.0, 4.53, 11.51], [1.6, 7.92, 11.51], [1.6, 6.79, 13.11], [0.0, 5.66, 13.11], [0.0, 4.53, 14.71], [1.6, 7.92, 14.71], [1.6, 6.79, 16.31], [0.0, 5.66, 16.31], [0.0, 4.53, 17.91], [1.6, 7.92, 17.91], [1.6, 6.79, 19.51], [0.0, 5.66, 19.51], [0.0, 4.53, 21.11], [1.6, 7.92, 21.11], [1.6, 6.78, 22.7], [-0.01, 5.65, 22.71], [-0.01, 4.51, 24.3], [1.6, 7.91, 24.3], [1.6, 6.74, 25.87], [0.0, 5.64, 25.89], [0.03, 4.57, 27.51], [1.54, 7.9, 27.51], [1.6, 11.08, 7.03], [0.0, 10.14, 6.56], [0.0, 9.06, 8.28], [-4.8, 7.95, 8.3], [1.6, 11.32, 9.91], [0.0, 10.18, 9.9], [0.0, 9.05, 11.51], [-4.8, 7.92, 11.51], [1.6, 11.32, 13.11], [0.0, 10.19, 13.11], [0.0, 9.05, 14.71], [-4.8, 7.92, 14.71], [-4.8, 6.79, 16.31], [0.0, 10.19, 16.31], [0.0, 9.05, 17.91], [-4.8, 7.92, 17.91], [1.6, 11.32, 19.51], [0.0, 10.19, 19.51], [0.0, 9.05, 21.11], [-4.8, 7.92, 21.11], [-4.8, 6.8, 22.71], [0.0, 10.19, 22.71], [-0.0, 9.05, 24.3], [-4.8, 7.94, 24.31], [-4.79, 6.8, 25.9], [-0.01, 10.26, 25.88], [-0.04, 8.88, 27.14], [-4.77, 7.86, 27.56], [4.8, 6.56, 7.03], [3.2, 5.61, 6.56], [3.2, 4.53, 8.28], [-1.6, 3.43, 8.3], [4.8, 6.79, 9.91], [3.2, 5.66, 9.9], [3.2, 4.53, 11.51], [-1.6, 3.4, 11.51], [-1.6, 2.26, 13.11], [3.2, 5.66, 13.11], [3.2, 4.53, 14.71], [-1.6, 3.4, 14.71], [-1.6, 2.26, 16.31], [3.2, 5.66, 16.31], [3.2, 4.53, 17.91], [-1.6, 3.4, 17.91], [-1.6, 2.26, 19.51], [3.2, 5.66, 19.51], [3.2, 4.53, 21.11], [-1.6, 3.4, 21.11], [4.8, 6.79, 22.72], [3.2, 5.66, 22.73], [3.2, 4.53, 24.34], [-1.61, 3.37, 24.35], [4.78, 6.77, 26.0], [3.19, 5.6, 26.02], [3.21, 4.34, 27.64], [-1.6, 3.46, 27.68], [-0.63, 7.84, 53.98], [0.02, 10.32, 53.01], [2.74, 6.47, 53.09], [-2.74, 10.82, 51.74], [0.39, 6.4, 51.83], [4.04, 4.61, 50.79], [0.63, 9.46, 50.64], [1.59, 4.7, 49.66], [-2.07, 9.86, 49.42], [-1.51, 12.48, 48.56], [0.09, 6.82, 47.55], [2.71, 6.51, 46.74], [0.04, 10.28, 46.55], [2.21, 3.82, 45.52], [-0.78, 8.05, 45.31], [-1.33, 12.22, 44.55], [2.09, 7.39, 44.35], [-2.14, 9.98, 43.32], [1.59, 4.7, 43.14], [4.21, 4.4, 42.31], [-0.59, 7.79, 41.3], [-0.01, 10.36, 40.5], [2.66, 6.6, 40.3], [-2.72, 10.8, 39.28], [0.28, 6.56, 39.05], [4.03, 4.65, 38.32], [0.61, 9.49, 38.1], [1.64, 4.63, 37.08], [-2.09, 9.91, 36.89], [-1.51, 12.48, 36.07], [0.18, 6.71, 34.94], [2.9, 6.17, 34.2], [0.04, 10.24, 33.96], [2.23, 3.83, 33.08], [-0.67, 7.88, 32.78], [-1.15, 11.84, 32.15], [2.22, 7.41, 31.92], [-2.08, 9.9, 30.59], [0.51, 6.15, 29.23], [2.91, 5.02, 29.56], [-3.84, 5.58, 53.98], [-3.19, 8.05, 53.01], [-0.46, 4.21, 53.09], [-5.94, 8.56, 51.74], [-2.81, 4.13, 51.83], [0.84, 2.35, 50.79], [-2.57, 7.2, 50.64], [-1.61, 2.44, 49.66], [-5.28, 7.6, 49.42], [-4.71, 10.22, 48.56], [-3.11, 4.56, 47.55], [-0.49, 4.25, 46.74], [-3.16, 8.02, 46.55], [-0.99, 1.55, 45.52], [-3.98, 5.79, 45.31], [-4.53, 9.96, 44.55], [-1.11, 5.13, 44.35], [-5.34, 7.72, 43.32], [-1.61, 2.44, 43.14], [1.01, 2.14, 42.31], [-3.79, 5.53, 41.3], [-3.22, 8.09, 40.5], [-0.54, 4.33, 40.3], [-5.92, 8.53, 39.28], [-2.92, 4.3, 39.05], [0.83, 2.38, 38.32], [-2.59, 7.22, 38.1], [-1.56, 2.37, 37.08], [-5.29, 7.65, 36.89], [-4.71, 10.22, 36.07], [-3.06, 4.57, 35.1], [-0.21, 4.0, 34.17], [-3.09, 8.12, 33.96], [-0.92, 1.43, 32.94], [-3.75, 5.5, 32.84], [-4.25, 9.63, 32.08], [-1.04, 5.04, 31.86], [-5.4, 7.68, 30.68], [-1.71, 2.48, 30.58], [0.84, 1.56, 28.96]], "largest_force_eV_per_A": 0.05}, "notes_on_the_results": {"warnings": ["The joined cell has rearranged, moving an atom of Sb in Sb₂Se₃ by 2.3 Å, and another search could end elsewhere.", "The crystals have begun to react or mix, and the values include that. These atoms have lost at least half of their shortest bonds to their own crystal, and are bonded to the other: 1 Sb of Sb₂Se₃ (from Se to B) and 1 Se of Sb₂Se₃ (from Sb to B)."]}, "run_times": ["structure search with the learned potential PET-MAD and D3 (248 atoms): 645 s on 16 vCPUs (AMD EPYC).", "r²SCAN+rVV10 potentials and edges of a bulk crystal in our DFT code, 2 runs (2 to 20 atoms): 6 to 27 s each on 16 vCPUs (AMD EPYC, Intel Xeon).", "HSE06 band edges of a bulk crystal in our DFT code, 2 runs (2 to 20 atoms): 7 to 43 s each on 16 vCPUs (AMD EPYC, Intel Xeon).", "r²SCAN+rVV10 relaxation of a slab in our DFT code, 3 runs (80 to 248 atoms): 90 to 2,141 s each on 16 vCPUs (Intel Xeon).", "r²SCAN+rVV10 single point of a slab in our DFT code, 3 runs (80 to 248 atoms): 66 to 516 s each on 16 vCPUs (Intel Xeon)."]}